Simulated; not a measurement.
{"series": "Thermal ALD from MoCl5 and Si2Cl6 and then H2", "what_changes": "the film or its face", "about": "These values are gathered from the members' own records, and the series may have further members that aren't given here. A pair of members is compared in the methods that have both. The methods disagree on it if two put it in opposite orders, each by more than any stated margin, and it's otherwise too close to tell if one is within that margin. Signs are counted likewise. A percentage is null where the mean size is within the margin. Agreement between methods doesn't show that they're right.", "quantities": [{"quantity": "the width of the film's window of self-limited growth up to 400 °C, in K (25 for each temperature in it)", "methods_and_checks": ["Our own mean-field simulations of thermal ALD on one face of the film, every 25 °C from 50 to 650 °C, with rate constants from plane-wave DFT: rev-vdW-DF2's structures and vibrations, and each functional's single points. Doses are 10 Pa of the precursor for 2 s and 100 Pa of each co-reactant for 10 s. optB88-vdW is close kin to rev-vdW-DF2, and RPBE has no dispersion, which can give a molecule a false barrier to landing. The model has only the film's own surface and buries free carbon only where a quantity says so, so it can miss the decomposition that ends a real window. It assumes that by-products never return, so that an uphill cycle can run, that a dose of Si or B limits itself, and that just one layer of a compound film can react in a cycle, and mixes freely. It also assumes that H and a co-reactant's own species don't crowd the precursor's, though in DFT's layers they do. Many windows rest on that, so a note gives rev-vdW-DF2's value with shared crowding where it differs. Each cycle has its own list of steps, whose choice can change a carbon-bearing precursor's growth hundreds of times, and decide whether there is any. A full layer can jam, since a step's products need their whole size in it, which can give a false lack of growth. Growth can be very sensitive to those sizes: making one residue 7% smaller cut one cycle's a hundredfold, and giving fragments that differ only in H their own sizes, in place of one, moved some onsets by over 200 K, in several functionals alike. Growth counts as the film's where it's near its composition, the precursor doesn't go on depositing with its residues, and no one foreign solid stays favoured, with over one atom a nm² of its foreign elements on the face, through all the doses (in unlimited growth, the precursor's) of the last cycle, or of most of the last ones where they swing. One usually is after some dose, so a real film may be impure. Growth doesn't count as self-limited where a longer dose of the precursor, or of a co-reactant with Al or Zn, was found to raise the deposit steeply, to several layers. All four functionals put every checked deposition from a halide, a carbonyl or RuO4 too far uphill, by about half of its enthalpy's mean size, so a lack of growth, or etching, may be false even where they agree. This model missed our pass mark against published processes (70% of each outcome right, and temperatures within 50 K, better than guessing their median and 75% in order). So did an earlier version, whose cases guided its changes. It ran at its own doses, on flat faces, and is fitted to no case, but wasn't built blind to any. Growth counted, self-limited or not, at any temperature that the paper tried, unless one foreign solid stayed favoured. The figures are rev-vdW-DF2's. Its new cases are too few for a pass. Of 6 processes that grew the metal, it grew it in 3, but all of those are just old cases with one more dose. In 6 that grew an oxide or a nitride, it grew no metal, but nothing else either. For 7 precursors, its temperatures of decomposition were a mean 219 K from the published ones (42% of the absolute temperature; +162 K with its sign), or 120 K (23%; +40 K) if their carbon can become graphite, against 85 K for guessing their median. Many of the published ones are only upper bounds, and one is disputed. On the old cases, which are no test of the changes, it grew the metal in 19 of the 24 that did (RPBE in 4, and rev-vdW-DF2 in 2 if every adsorbate crowds every other), and wrongly in 3 of the 11 that didn't. It was off by 78 K (16%; +58 K) in 18 lowest reported temperatures of growth, against 47 K for guessing, and by 267 K (50%; +255 K) in 8 of decomposition, or 126 K (24%; +37 K) with graphite, against 86 K. Temperatures outside 50 to 650 °C count as those ends, and without graphite 9 of the 15 precursors didn't decompose below 650 °C. Most of the processes that grew the metal burn the ligands of Ru, Rh or Ir, and none confirms the model's growth from a chloride, or of a silicide or an aluminide. The model also missed our pass mark on published processes for Co, Cu, Ni, Pt, W and four nitrides, with no silicide or aluminide among them. They were listed beforehand, but the model was then changed after runs on closely related cycles, and a few weren't calculated. In rev-vdW-DF2 it grew the metal in 13 of 15 that did (7 if every adsorbate crowds every other, and 4 in RPBE), though two of those were only a Cu precursor's own decomposition. The count stayed at 13 until more of nitrogen's steps were added, which made it 14, but that came after these results had been seen, so the gain is no test. It grew the metal in just 2 of 12 more that had been set aside as poorer tests. It grew a conducting nitride in 2 of 10 that did, and only from 450 °C. Of 28 that gave an oxide, another nitride or nothing, it wrongly grew the conductor in 11 (4 with that crowding), and nothing in 14. With O₂ or O₃ as the only co-reactant, all 12 processes of Co, Cu, Ni and W really gave oxides, but it gave the metal in 7. It was off by a mean 122 K (23% of the absolute temperature; +89 K with its sign) in 11 lowest reported temperatures of growth, most of all on the nitrides, against 79 K for guessing their median. In 11 temperatures of decomposition, many only bounds and none on Cu or Ni, it was off by 264 K (51%; +264 K), or 135 K (26%; +84 K) with graphite, against 66 K. Those figures count as 650 °C the 2 that didn't grow below that, and the 7 that didn't decompose (1 with graphite)."], "members": [{"member": "Mo₃Si(110)", "note": "MoCl4 leaves as fast as its vapour pressure in the model allows at 50 °C in optB88-vdW. That rate is an upper bound, and the pressure can be several powers of ten off, so any etching, onset or end of growth there is unsure. At 325 °C in r²SCAN+rVV10 the cycles don't settle, but swing, and their mean is given. Such swings need the model's uniform layer, and may not be real. In rev-vdW-DF2 at 125 to 400 °C a dose converts or removes nearly all of the main solid in the one layer within reach, so with a deeper reach it might go on.", "rev-vdW-DF2": 0.0, "r²SCAN+rVV10": 0.0, "optB88-vdW": 0.0, "RPBE": 0.0}, {"member": "Mo₅Si₃(110)", "note": "Up to 400 °C the film is etched as MoCl4 in only some functionals (400 °C in RPBE), so that may be their error. Near or below the simulated amounts of Cl*, DFT's layers rebuild the face or react, so their saturation is unsure, and a real face may go on reacting.", "rev-vdW-DF2": 0.0, "r²SCAN+rVV10": 0.0, "optB88-vdW": 0.0, "RPBE": 0.0}, {"member": "hexagonal MoSi₂(10-11)", "note": "MoCl4 leaves as fast as its vapour pressure in the model allows at 50 °C in optB88-vdW. That rate is an upper bound, and the pressure can be several powers of ten off, so any etching, onset or end of growth there is unsure. In rev-vdW-DF2 at 375 to 400 °C a dose converts or removes nearly all of the main solid in the one layer within reach, so with a deeper reach it might go on. Near or below the simulated amounts of Cl*, DFT's layers rebuild the face or react, so their saturation is unsure, and a real face may go on reacting.", "rev-vdW-DF2": 0.0, "r²SCAN+rVV10": 0.0, "optB88-vdW": 0.0, "RPBE": 0.0}, {"member": "tetragonal MoSi₂(110)", "note": "With shared crowding, 100 K. At 350 °C rev-vdW-DF2 favours solid MoCl2 after MoCl5, by 0.47 eV an atom. The model keeps such atoms on top, for another dose to remove, so a real film may be less pure, or that solid. MoCl4 leaves as fast as its vapour pressure in the model allows at 50 to 75 °C in optB88-vdW. That rate is an upper bound, and the pressure can be several powers of ten off, so any etching, onset or end of growth there is unsure. Up to 400 °C the film is etched as MoCl4 in only some functionals (350 to 400 °C in RPBE), so that may be their error. In rev-vdW-DF2 at 100 to 400 °C a dose converts or removes nearly all of the main solid in the one layer within reach, so with a deeper reach it might go on.", "rev-vdW-DF2": 125.0, "r²SCAN+rVV10": 0.0, "optB88-vdW": 125.0, "RPBE": 0.0}, {"member": "tetragonal MoSi₂(112)", "note": "In rev-vdW-DF2 at 200 to 400 °C a dose converts or removes nearly all of the main solid in the one layer within reach, so with a deeper reach it might go on. Near or below the simulated amounts of Cl*, DFT's layers rebuild the face or react, so their saturation is unsure, and a real face may go on reacting.", "rev-vdW-DF2": 0.0, "r²SCAN+rVV10": 0.0, "optB88-vdW": 0.0, "RPBE": 0.0}], "agreement": {"margin": 25.0, "all methods but RPBE": {"on_each_member's_sign": {"agree": 0, "disagree": 0, "too_close_to_tell": 5}, "on_each_pair's_order": {"agree": 0, "disagree": 0, "too_close_to_tell": 10}}, "all methods": {"on_each_member's_sign": {"agree": 0, "disagree": 0, "too_close_to_tell": 5}, "on_each_pair's_order": {"agree": 0, "disagree": 0, "too_close_to_tell": 10}}, "r²SCAN+rVV10 against rev-vdW-DF2": {"on_each_member's_sign": {"agree": 0, "disagree": 0, "too_close_to_tell": 5}, "on_each_pair's_order": {"agree": 0, "disagree": 0, "too_close_to_tell": 10}, "mean_difference": -25.0, "mean_absolute_difference_as_percent_of_the_mean_size": null, "mean_absolute_difference_in_changes_between_members_as_percent_of_their_mean_size": 100.0}, "optB88-vdW against rev-vdW-DF2": {"on_each_member's_sign": {"agree": 1, "disagree": 0, "too_close_to_tell": 4}, "on_each_pair's_order": {"agree": 4, "disagree": 0, "too_close_to_tell": 6}, "mean_difference": 0.0, "mean_absolute_difference_as_percent_of_the_mean_size": null, "mean_absolute_difference_in_changes_between_members_as_percent_of_their_mean_size": 0.0}, "RPBE against rev-vdW-DF2": {"on_each_member's_sign": {"agree": 0, "disagree": 0, "too_close_to_tell": 5}, "on_each_pair's_order": {"agree": 0, "disagree": 0, "too_close_to_tell": 10}, "mean_difference": -25.0, "mean_absolute_difference_as_percent_of_the_mean_size": null, "mean_absolute_difference_in_changes_between_members_as_percent_of_their_mean_size": 100.0}}}]}